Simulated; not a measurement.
{"property": "nucleation of a metal on a surface: a small cluster, flat against heaped", "metal": "Sn", "atoms": 6, "substrate": "bare TaC(100)", "series": ["Sn clusters on bare TaC(100), by the number of atoms", "Clusters of 6 atoms on bare TaC(100), by the metal", "Clusters of 6 Sn atoms, by the substrate"], "slab": "The slab was cut from the bulk crystal, with 4 atomic layers. The lowest 2 are held at the bulk's places. Its cell has 104 atoms. ", "method": "Plane-wave PAW DFT, with a dipole correction, a 3×3 k-mesh and 0.15 eV of Gaussian smearing, from which the energies are extrapolated to none. r²SCAN+rVV10 (cutoff 450 eV) chose the structures. RPBE (420 eV) and PBEsol (420 eV) relaxed those again wherever they give a value, with no wider search. All are on r²SCAN+rVV10's lattice. In the DFT code each final energy had a search for lower electronic states with collinear spins, which doesn't try every magnetic order. There is no spin–orbit, zero-point or thermal term, and no vibrations were calculated. The free atom is in each method's lowest state, which needn't be the real atom's.", "search": "The learned potentials PET-MAD-S v1.6.0 and PET-OMat-S v1.0.0 (with D3) and a third one relaxed 490 random, grown and altered starts, and any that split or came within 4.3 Å of its periodic image was dropped. r²SCAN+rVV10 at 450 eV on a 2×2 k-mesh shifted off Γ began to relax 21 of their low structures, and went on with 8, of which 3 had the full settings. A potential also chose some of the relaxations' steps, but every structure here ends on DFT's own forces (at most 0.06 eV/Å, or 0.08 in the other relaxed methods).", "definitions": "A cluster is heaped if an atom sits on top of others, or stands over 1.2 Å above one and clearly further from the slab, so an upright one counts. Any other is called flat, and can be tilted, puckered or even three-dimensional. Either may be a saddle. One under which a bond of the slab has parted counts apart, as reacted. Reactions, alloying and defects weren't searched for. But for their difference, the energies are of the lower of flat and heaped, and a positive binding is a gain.", "known_errors": "This method missed our own marks against measurements. In r²SCAN+rVV10, dimers' binding on metals had a median error of 47% (0.09 eV; always guessing the measured median gives 34%), too strong in 6 of 14, with the right sign in 10 of 11 changes over 0.1 eV. Lone atoms' binding, nearly all on metals, had a median error of 26% (0.53 eV; always guessing the measured median gives 15%), too strong in 21 of 26, with the right sign in 48 of 62 changes over 0.1 eV. Whether the flat cluster of six is the lower gave the observed wetting in 50 of 59 pairs, and wrongly said 'wets' in 9 and 'does not wet' in 0, while guessing that metals alone are wetted gets 50. No nitride, silica or passivated face was among these. A search of twice the effort from another seed, on 25 random pairs of this sort, ended over 0.1 eV lower for 8 of 129 structures and as much higher for 1 (by at most 1.2 eV, or 11% of that one's binding against free atoms). It found 6 forms that the first hadn't, and missed 3. With a denser mesh (and a metal one layer thicker) or a wider sheet, the binding per atom of 12 clusters of four against free atoms moved by at most 0.09 eV (2%). Heaped less flat moved by at most 0.11 eV (10% of its mean size), but for one case whose new search missed the lowest heap, by 2.0 eV.", "doubts": ["Some of these results are doubtful; see the notes after them."], "energies_eV": {"heaped less flat, for the whole cluster (positive if flat is lower)": {"r²SCAN+rVV10": 0.59, "RPBE": 0.5, "PBEsol": 0.65}, "binding per atom, against lone adatoms": {"r²SCAN+rVV10": -0.01, "RPBE": 0.03, "PBEsol": 0.06}, "binding of the last atom, against a lone adatom": {"r²SCAN+rVV10": -0.03, "RPBE": -0.01, "PBEsol": 0.03}, "binding per atom, against free atoms": {"r²SCAN+rVV10": 3.68, "RPBE": 2.89, "PBEsol": 3.85}, "binding against two clusters, of 4 and 2 atoms": {"r²SCAN+rVV10": -0.12, "RPBE": -0.12, "PBEsol": -0.08}, "binding against two clusters, of 3 and 3 atoms": {"r²SCAN+rVV10": -0.18, "RPBE": -0.15, "PBEsol": -0.09}}, "agreement_on_the_sign": {"heaped less flat, for the whole cluster (positive if flat is lower)": "all 3 methods agree", "binding per atom, against lone adatoms": "too close to tell, as a value is within 0.04 eV of zero"}, "structures_in_r²SCAN+rVV10": {"surface_cell_ang": [[11.35, 0.0], [0.0, 11.35]], "flat": {"shape": "planar", "raised_atoms": 0, "distances_between_neighbours_ang": [3.2, 3.22, 3.22, 3.23, 3.3, 3.31], "each_atom's_nearest_in_the_slab_ang": ["C 2.28", "C 2.38", "C 2.26", "C 2.30", "C 2.28", "C 2.25"], "heights_over_the_clean_slab's_highest_atom_but_H_ang": [2.2, 2.37, 2.17, 2.26, 2.2, 2.15], "largest_move_of_a_slab_atom_but_H_ang": 0.12, "bader_charge_e": 0.96, "atoms'_Hirshfeld_moments_muB": [0.0, 0.0, 0.0, 0.0, 0.0, 0.0], "moment_of_the_cell_muB": 0.0, "work_function_eV": 4.04, "binding_within_the_cluster_lifted_off_and_frozen_eV": 9.6, "binding_of_that_frozen_cluster_to_the_slab_eV": 12.49, "distance_to_its_periodic_image_ang": 4.4, "atoms_from_its_middle_ang": ["Sn -1.06 -2.58 -0.02", "Sn 0.78 0.17 0.15", "Sn 3.42 -1.69 -0.06", "Sn -3.69 -0.73 0.03", "Sn -1.96 1.99 -0.03", "Sn 2.51 2.85 -0.07"], "nearest_slab_atoms_ang": ["C 2.46 2.76 -2.32", "C 3.33 -1.61 -2.31", "C -1.04 -2.48 -2.30", "C -1.90 1.89 -2.30", "C -3.65 -0.73 -2.26", "C 0.72 0.14 -2.23", "Ta 5.53 -1.17 -2.33", "Ta 2.02 4.98 -2.37", "Ta 4.67 3.22 -2.37", "Ta 3.79 -3.83 -2.37", "Ta -2.36 4.11 -2.38", "Ta -0.59 -4.70 -2.37", "Ta 2.95 0.59 -2.30", "Ta 0.28 2.40 -2.33", "Ta 1.18 -2.12 -2.33", "Ta -4.14 1.50 -2.36", "Ta -3.25 -2.99 -2.36", "Ta -1.47 -0.30 -2.28"]}, "heaped": {"shape": "three-dimensional", "raised_atoms": 1, "distances_between_neighbours_ang": [2.86, 2.89, 2.91, 3.09, 3.14, 3.27], "each_atom's_nearest_in_the_slab_ang": ["C 2.29", "C 2.31", "C 2.34", "Ta 3.54", "C 2.29", "C 2.31"], "heights_over_the_clean_slab's_highest_atom_but_H_ang": [2.16, 2.19, 2.24, 3.47, 2.23, 2.23], "largest_move_of_a_slab_atom_but_H_ang": 0.15, "bader_charge_e": 0.6, "atoms'_Hirshfeld_moments_muB": [0.0, 0.0, 0.0, 0.0, 0.0, 0.0], "moment_of_the_cell_muB": 0.0, "work_function_eV": 4.05, "binding_within_the_cluster_lifted_off_and_frozen_eV": 11.33, "binding_of_that_frozen_cluster_to_the_slab_eV": 10.17, "distance_to_its_periodic_image_ang": 6.3, "atoms_from_its_middle_ang": ["Sn -2.56 3.23 -0.26", "Sn -1.53 -1.74 -0.23", "Sn 0.98 1.49 -0.18", "Sn -1.52 0.86 1.05", "Sn 1.40 -3.20 -0.20", "Sn 3.22 -0.64 -0.19"], "nearest_slab_atoms_ang": ["C 1.33 -3.11 -2.48", "C -2.13 2.99 -2.50", "C 3.08 -0.49 -2.48", "C -1.27 -1.36 -2.49", "C 0.46 1.24 -2.45", "Ta 2.72 1.77 -2.57", "Ta -4.40 2.57 -2.55", "Ta -2.61 5.21 -2.58", "Ta -3.51 -1.84 -2.57", "Ta -0.88 -3.63 -2.58", "Ta 3.60 -2.74 -2.57", "Ta 5.30 -0.06 -2.57", "Ta 1.80 -5.33 -2.57", "Ta 0.05 3.49 -2.55", "Ta 0.90 -0.93 -2.49", "Ta -1.81 0.82 -2.48"]}}, "lone_adatom": {"binding_against_the_free_atom_eV": {"r²SCAN+rVV10": 3.69, "RPBE": 2.86, "PBEsol": 3.79}, "in_r²SCAN+rVV10": {"each_atom's_nearest_in_the_slab_ang": ["C 2.21"], "heights_over_the_clean_slab's_highest_atom_but_H_ang": [2.08], "largest_move_of_a_slab_atom_but_H_ang": 0.13, "bader_charge_e": 0.0, "atoms'_Hirshfeld_moments_muB": [0.0], "moment_of_the_cell_muB": 0.0, "work_function_eV": 3.93}}, "free_atom's_unpaired_electrons": {"r²SCAN+rVV10": 2.0, "RPBE": 2.0, "PBEsol": 2.0}, "clean_slab_in_r²SCAN+rVV10": {"work_function_eV": 3.57}, "other_runs": "Those of the lone adatom, the clean slab and the other references are in this pair's record of two atoms, and each smaller cluster's in its own.", "notes_on_the_results": {"doubts": ["With 5 and 6 Sn a learned potential gave a lower structure that came too near its periodic image, such as an endless chain, so a larger cell may hold a lower and longer shape.", "The program questioned the state or energy of the free atom in PBEsol (fractionally_occupied_shell)."]}, "run_times": ["relaxations with a learned potential, and not DFT, 5 runs (110 atoms): 1 to 14 s each on one shared H100.", "search for a cluster's structures on the learned potential PET-MAD-S v1.6.0 (110 atoms): 330 s on 8 vCPUs (Intel Xeon).", "search for a cluster's structures on the learned potential PET-OMat-S v1.0.0 (110 atoms): 217 s on 8 vCPUs (Intel Xeon).", "r²SCAN+rVV10 points of a first look at a cluster, in the DFT code, 7 runs (110 atoms): 12 to 16 s each on one H100.", "r²SCAN+rVV10 points of a first look at a cluster (first steps chosen on PET-OMat-S v1.0.0, corrected to them), in the DFT code, 6 runs (110 atoms): 18 to 37 s each on one H100.", "r²SCAN+rVV10 points of a first look at a cluster (first steps chosen on PET-MAD-S v1.6.0, corrected to them), in the DFT code, 8 runs (110 atoms): 20 to 28 s each on one H100.", "r²SCAN+rVV10 points that relax a cluster (first steps chosen on PET-MAD-S v1.6.0, corrected to them), in the DFT code, 3 runs (110 atoms): 22 to 23 s each on one H100.", "r²SCAN+rVV10 points that relax a cluster, with the search for lower states (first steps chosen on PET-MAD-S v1.6.0, corrected to them), in the DFT code, 2 runs (110 atoms): 54 to 59 s each on one H100.", "r²SCAN+rVV10 points that relax a cluster, with the search for lower states, in the DFT code (110 atoms): 50 s on one H100.", "RPBE points that relax a cluster, with the search for lower states (first steps chosen on PET-MAD-S v1.6.0, corrected to them), in the DFT code, 2 runs (110 atoms): 43 to 52 s each on one H100.", "PBEsol points that relax a cluster, with the search for lower states (first steps chosen on PET-MAD-S v1.6.0, corrected to them), in the DFT code, 2 runs (110 atoms): 41 to 43 s each on one H100.", "r²SCAN+rVV10 single points of a cluster lifted off its slab, with the search for lower states, in the DFT code, 2 runs (6 atoms): 14 to 15 s each on one H100."]}